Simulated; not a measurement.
{"formula": "Na4OsH6", "space_group": "R-3c", "property": "phonon spectrum", "method": {"name": "harmonic phonons by finite displacements in r²SCAN", "program": "The DFT code for the forces and phonopy 4.13 for the dynamical matrices, with our own scripts for the force constants, their interpolation and the sums", "known_error": "In our tests of r²SCAN on insulators without moments, the highest optical frequency at Γ, without any longitudinal shift, was typically 1.3% from the measured one (91 crystals) and the entropy at 298 K 1.2% (62), with nine in ten within about 6 and 4%, but one soft polar mode was 30% too low. Those tests had phonopy's usual interpolation, and not this one, which hasn't been tested against measurement. It's least sure for the softest sound waves, which it can make too stiff or too soft, and so for the displacements, above all in layers, chains or molecules."}, "notes": ["The force constants are from frozen waves at 4 distinct wavevectors, on a superlattice that is at least 12 Å across.", "The LO–TO splitting is from Born charges and ε∞ found by perturbation theory with r²SCAN.", "The sums over the modes are given whether or not the crystal survives to each temperature, and leave out anharmonicity and thermal expansion.", "An instability between the calculated wavevectors could be missed, as could a weak one to a uniform strain.", "The Debye temperature is that of a Debye spectrum with the same mean frequency, and can lie far from the usual one, which rests on the sound waves.", "Wavevectors q are in the reciprocal axes of the conventional cell.", "The values leave out spin–orbit coupling.", "The remaining notes are on the crystal's structure and ground state.", "The gap in r²SCAN is typically 20 to 30% too narrow, by our tests.", "With spin–orbit coupling a gap in r²SCAN is usually too narrow, so it needn't be nearer the real one than the gap without."], "structure": {"cell": {"a": 9.082, "c": 11.374}, "sites": [["Na", "6a", 0, 0, 0.25], ["Na", "18e", 0.3815, 0, 0.25], ["Os", "6b", 0, 0, 0], ["H", "36f", 0.0306, 0.1702, 0.4124]], "relaxed_in": "r²SCAN", "starting_structure": "a guess, made by putting other elements into another crystal's structure, and relaxing or resizing it with learned potentials"}, "values": {"has_imaginary_modes": false, "highest_frequency_cm-1": 1817, "optical_frequencies_at_gamma_cm-1": [77, 77, 93, 93, 102, 111, 111, 111, 120, 124, 126, 126, 126, 126, 164, 172, 172, 207, 207, 207, 214, 214, 227, 234, 234, 287, 294, 469, 484, 544, 544, 546, 546, 701, 702, 708, 708, 714, 714, 782, 782, 788, 788, 788, 788, 792, 792, 795, 798, 822, 823, 1425, 1425, 1427, 1479, 1482, 1482, 1779, 1779, 1796, 1796, 1811, 1817], "frequencies_at_zone_boundary_cm-1": {"q = (0, 1/2, 1)": [40, 51, 70, 72, 78, 96, 98, 101, 103, 104, 116, 116, 125, 126, 130, 149, 152, 174, 174, 175, 176, 186, 211, 220, 220, 227, 234, 241, 286, 293, 466, 472, 538, 542, 547, 556, 702, 703, 709, 711, 714, 715, 784, 785, 785, 785, 788, 790, 791, 794, 795, 800, 822, 826, 1438, 1445, 1489, 1511, 1562, 1567, 1762, 1770, 1780, 1788, 1812, 1812], "q = (1/2, 0, 1/2)": [55, 55, 70, 70, 80, 80, 97, 97, 106, 106, 114, 114, 119, 119, 135, 135, 156, 156, 179, 179, 191, 191, 213, 213, 224, 224, 240, 240, 296, 296, 472, 472, 543, 543, 548, 548, 702, 702, 711, 711, 712, 712, 784, 784, 785, 785, 791, 791, 792, 792, 798, 798, 823, 823, 1453, 1453, 1458, 1458, 1545, 1545, 1777, 1777, 1787, 1787, 1813, 1813], "q = (0, 0, 3/2)": [78, 78, 79, 79, 79, 79, 101, 101, 101, 101, 122, 122, 122, 122, 133, 133, 165, 165, 174, 174, 174, 174, 221, 221, 221, 221, 233, 233, 289, 289, 467, 467, 546, 546, 546, 546, 704, 704, 713, 713, 713, 713, 784, 784, 784, 784, 792, 792, 792, 792, 796, 796, 826, 826, 1524, 1524, 1524, 1524, 1527, 1527, 1769, 1769, 1769, 1769, 1810, 1810]}, "dispersion_cm-1": {"(ζ, 0, 0)": {"ζ = 0": [0, 0, 0, 77, 77, 93, 94, 102, 111, 111, 120, 121, 124, 126, 126, 126, 156, 164, 172, 175, 207, 207, 207, 214, 214, 227, 234, 261, 287, 294, 469, 484, 544, 544, 546, 546, 701, 702, 708, 708, 714, 716, 782, 782, 788, 788, 788, 790, 792, 795, 795, 798, 822, 823, 1425, 1427, 1456, 1479, 1482, 1561, 1779, 1779, 1796, 1796, 1811, 1817], "ζ = 3/4*": [48, 59, 67, 72, 87, 90, 90, 105, 107, 108, 113, 114, 124, 124, 139, 139, 159, 160, 174, 175, 183, 189, 213, 219, 221, 223, 232, 245, 287, 293, 467, 473, 540, 541, 549, 553, 703, 703, 710, 712, 713, 713, 784, 784, 784, 785, 789, 790, 793, 794, 795, 800, 821, 826, 1460, 1477, 1499, 1501, 1540, 1548, 1765, 1770, 1782, 1783, 1811, 1812], "ζ = 3/2": [40, 51, 70, 72, 78, 96, 98, 101, 103, 104, 116, 116, 125, 126, 130, 149, 152, 174, 174, 175, 176, 186, 211, 220, 220, 227, 234, 241, 286, 293, 466, 472, 538, 542, 547, 556, 702, 703, 709, 711, 714, 715, 784, 785, 785, 785, 788, 790, 791, 794, 795, 800, 822, 826, 1438, 1445, 1489, 1511, 1562, 1567, 1762, 1770, 1780, 1788, 1812, 1812]}, "(ζ, ζ, 0)": {"ζ = 0": [0, 0, 0, 77, 77, 93, 94, 102, 111, 111, 120, 121, 124, 126, 126, 126, 156, 164, 172, 175, 207, 207, 207, 214, 214, 227, 234, 261, 287, 294, 469, 484, 544, 544, 546, 546, 701, 702, 708, 708, 714, 716, 782, 782, 788, 788, 788, 790, 792, 795, 795, 798, 822, 823, 1425, 1427, 1456, 1479, 1482, 1561, 1779, 1779, 1796, 1796, 1811, 1817], "ζ = 1/3*": [33, 55, 71, 75, 77, 85, 92, 99, 106, 107, 115, 119, 121, 124, 134, 145, 154, 169, 171, 178, 185, 188, 212, 218, 219, 229, 233, 247, 287, 294, 470, 471, 540, 543, 547, 553, 702, 702, 709, 711, 713, 715, 784, 784, 785, 785, 789, 791, 791, 794, 795, 800, 822, 825, 1449, 1451, 1474, 1493, 1535, 1562, 1767, 1778, 1783, 1787, 1811, 1814], "ζ = 1/2": [40, 51, 70, 72, 78, 96, 98, 101, 103, 104, 116, 116, 125, 126, 130, 149, 152, 174, 174, 175, 176, 186, 211, 220, 220, 227, 234, 241, 286, 293, 466, 472, 538, 542, 547, 556, 702, 703, 709, 711, 714, 715, 784, 785, 785, 785, 788, 790, 791, 794, 795, 800, 822, 826, 1438, 1445, 1489, 1511, 1562, 1567, 1762, 1770, 1780, 1788, 1812, 1812]}, "(0, 0, ζ)": {"ζ = 0": [0, 0, 0, 77, 77, 93, 93, 102, 111, 111, 120, 124, 126, 126, 126, 126, 155, 164, 172, 172, 207, 207, 210, 214, 214, 227, 234, 234, 287, 315, 469, 484, 544, 544, 546, 546, 701, 702, 708, 708, 714, 714, 782, 782, 788, 788, 788, 788, 792, 792, 795, 802, 822, 823, 1425, 1425, 1479, 1482, 1482, 1543, 1779, 1779, 1796, 1796, 1811, 1817], "ζ = 3/4*": [41, 41, 73, 80, 83, 83, 100, 100, 108, 108, 118, 120, 120, 127, 127, 137, 158, 167, 167, 167, 195, 195, 214, 215, 215, 230, 230, 242, 294, 295, 466, 477, 540, 540, 551, 551, 702, 703, 710, 710, 713, 713, 783, 783, 786, 786, 789, 789, 793, 793, 797, 799, 821, 826, 1459, 1459, 1493, 1515, 1515, 1537, 1770, 1770, 1785, 1785, 1811, 1814], "ζ = 3/2": [78, 78, 79, 79, 79, 79, 101, 101, 101, 101, 122, 122, 122, 122, 133, 133, 165, 165, 174, 174, 174, 174, 221, 221, 221, 221, 233, 233, 289, 289, 467, 467, 546, 546, 546, 546, 704, 704, 713, 713, 713, 713, 784, 784, 784, 784, 792, 792, 792, 792, 796, 796, 826, 826, 1524, 1524, 1524, 1524, 1527, 1527, 1769, 1769, 1769, 1769, 1810, 1810]}}, "density_of_states": {"bin_width_cm-1": 100, "percent_of_modes": [11, 22, 12, 0, 3, 6, 0, 24, 3, 0, 0, 0, 0, 0, 5, 4, 0, 6, 3]}, "mean_frequency_cm-1": 624, "mean_frequency_by_element_cm-1": {"Na": 167, "Os": 120, "H": 1012}, "debye_temperature_of_the_mean_frequency_K": 1197, "widest_gap_cm-1": 598, "branch_groups": [{"branches": 28, "range_cm-1": [0, 261], "kinetic_energy_percent": {"Na": 79, "Os": 21}}, {"branches": 2, "range_cm-1": [286, 315], "kinetic_energy_percent": {"Na": 94}}, {"branches": 2, "range_cm-1": [465, 484], "kinetic_energy_percent": {"H": 99}}, {"branches": 4, "range_cm-1": [538, 556], "kinetic_energy_percent": {"H": 99}}, {"branches": 6, "range_cm-1": [701, 716], "kinetic_energy_percent": {"H": 99}}, {"branches": 10, "range_cm-1": [782, 802], "kinetic_energy_percent": {"H": 99}}, {"branches": 2, "range_cm-1": [821, 827], "kinetic_energy_percent": {"H": 99}}, {"branches": 6, "range_cm-1": [1425, 1567], "kinetic_energy_percent": {"H": 99}}, {"branches": 4, "range_cm-1": [1762, 1796], "kinetic_energy_percent": {"H": 100}}, {"branches": 2, "range_cm-1": [1810, 1817], "kinetic_energy_percent": {"H": 100}}], "zero_point_energy_meV_per_atom": 116.0, "vibrational_free_energy_meV_per_atom": {"50 K": 116, "100 K": 114, "200 K": 104, "298 K": 88, "600 K": 12, "1000 K": -137}, "vibrational_entropy_J_per_K_mol_atoms": {"50 K": 2.0, "100 K": 6.0, "200 K": 12.7, "298 K": 18.0, "600 K": 30.1, "1000 K": 41.0}, "isochoric_heat_capacity_J_per_K_mol_atoms": {"50 K": 3.8, "100 K": 7.8, "200 K": 11.8, "298 K": 14.7, "600 K": 19.8, "1000 K": 22.5}, "isochoric_specific_heat_at_298_K_J_per_g_K": 0.56, "mean_on_site_force_constant_N_per_m": {"Na": 45, "Os": 439, "H": 74}, "rms_displacement_along_one_axis_at_298_K_Å": {"Na": 0.154, "Os": 0.098, "H": 0.177}, "rms_displacement_along_one_axis_at_0_K_Å": {"Na": 0.074, "Os": 0.034, "H": 0.145}, "rms_displacement_by_axis_at_298_K_Å": {"Na": {"c": 0.159, "perpendicular to c": 0.151}, "Os": {"c": 0.1, "perpendicular to c": 0.096}, "H": {"c": 0.177, "perpendicular to c": 0.177}}}, "ground_state": {"method": "r²SCAN", "program": "dft", "energy_above_hull_meV_per_atom": 0, "magnetic_order": "none"}, "notes_on_the_results": {"notes": ["For the interpolation, each force constant, apart from the dipoles' part, which is summed by Ewald's method, is shared among its pair's periodic images, with weights that fall as the seventh power of their distance, and the shares are then adjusted to meet Born and Huang's conditions of rotational invariance and zero stress. That leaves the modes at the superlattice's own wavevectors as they were calculated.", "The optical frequencies at Γ are without the shift of the longitudinal modes, which takes none above the highest.", "The zone's boundary is listed only where a wave doubles the cell. The softest mode there has 73% of its kinetic energy on Os and 24% on Na. Na moves furthest.", "The dispersion's lines are in the reciprocal axes of the conventional cell, and run from Γ up to the wave that doubles the primitive cell. A point with * is interpolated, which is least sure for the lowest branches, and can make a real mode imaginary, or an imaginary one real. At ζ = 0 the longitudinal modes have their shift for that direction."]}, "run_times": {"this_property": ["r²SCAN single point (22 atoms, 128 k-points): 16 s on 4 vCPUs (Intel Xeon).", "r²SCAN single point, 56 runs: from 5 s (22 atoms, 128 k-points) to 79 s (44 atoms, 64 k-points) on 16 vCPUs, summing to 27 min.", "r²SCAN DFPT permittivity and Born charges with their ground state (22 atoms, 54 k-points, further k-points of its own for the field's response): 18 s on 16 vCPUs (Intel Xeon).", "phonopy, phonon spectrum and thermal properties from given force constants (22 atoms): 6 s on 4 vCPUs (Intel Xeon).", "phonopy, phonon spectrum and thermal properties from given force constants (22 atoms): 24 s on 1 vCPU (Intel Xeon).", "phonopy, phonon density of states from given force constants (22 atoms): 5 s on 1 vCPU (Intel Xeon).", "phonopy, phonon dispersion from given force constants (22 atoms): 1 s on 1 vCPU (Intel Xeon).", "Together these used 7.3 vCPU-hours."]}}